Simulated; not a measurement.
{"formula": "V12AlSb3", "space_group": "Pmmm", "property": "Bader charges", "method": {"name": "r²SCAN, with Bader's analysis of the density", "program": "our DFT code", "known_error": "In our tests on over 100 crystals, our DFT code's and VASP's mean charges of an element differed by 0.01 e in the median, and by about 0.3 e at most, in perchlorates, where our DFT code's match a calculation with all the electrons."}, "notes": ["Sites are numbered by element in the order of the structure's list, and are given only where an element's atoms differ by 0.05 e or more.", "A Bader charge is not an oxidation state: in a salt it's usually smaller, and in an alloy it also counts how the atoms share the space.", "Our own script averages the atoms' charges, and gives any maximum of the density on a bond between two like atoms of a non-metal or metalloid to those atoms.", "Electrons between the atoms, as in an electride, count as an atom's unless the density has a maximum there.", "The values leave out spin–orbit coupling."], "caution": "The crystal's structure or ground state is in some doubt; see the notes after the results.", "structure": {"cell": {"a": 4.89, "b": 4.894, "c": 9.712}, "sites": [["V", "2i", 0.2669, 0, 0], ["V", "2j", 0.2511, 0, 0.5], ["V", "2r", 0, 0.5, 0.1191], ["V", "2r", 0, 0.5, 0.3745], ["V", "4v", 0.5, 0.2542, 0.2441], ["Al", "1f", 0.5, 0.5, 0], ["Sb", "1h", 0.5, 0.5, 0.5], ["Sb", "2q", 0, 0, 0.2488]], "relaxed_in": "r²SCAN", "starting_structure": "a guess, made by putting other elements into another crystal's structure, and relaxing or resizing it with learned potentials"}, "values": {"mean_charges_e": {"V": 0.35, "Al": -0.06, "Sb": -1.38}, "charges_of_unlike_sites_e": {"V1": 0.22, "V2": 0.45, "V3": 0.25, "V4": 0.45, "V5": 0.36}, "mean_basin_volumes_Å3": {"V": 12.6, "Al": 13.5, "Sb": 22.6}}, "ground_state": {"method": "r²SCAN", "program": "our DFT code", "energy_above_hull_meV_per_atom": 31, "magnetic_order": "ferromagnetic", "kind_of_order_is_decided_in_this_method": false}, "notes_on_the_results": {"notes": ["The remaining notes are on the crystal's structure and ground state.", "The magnetic order is undecided, since the lowest states are too close to rank with confidence. DFT often gives a metal weak moments that the real one lacks, so this one's may not be real."]}, "run_times": {"this_property": ["Our DFT code, r²SCAN single point with Bader charges (16 atoms, 392 k-points, spin-polarised): 94 s on 16 vCPUs (AMD EPYC)."]}}